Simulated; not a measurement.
{"material": "Pnma BiF₃(010) on Pn-3m SiC₂N₄(100)", "family": "junctions of semiconductors and insulators", "design": {"substrate": "SiC2N4", "film": "BiF3", "fit": 1}, "method": "One abrupt interface between two stoichiometric slabs in vacuum, at 0 K, with the film strained to the substrate. Indices are on the axes of each space group's standard setting. Each crystal was relaxed beforehand in r²SCAN+rVV10 in VASP. The learned potential PET-MAD ranked its faces and endings, and with D3 chose the arrangement, and but for magnetic metals and some other magnets set the film's thinning and inner displacements and each slab's far face, which DFT holds as they are. r²SCAN+rVV10 in our DFT code (PAW, 480 eV, dipole correction) relaxed up to 6 Å on each side of the interface, and the same atoms of each slab alone, for up to three pairs of endings. The values are those of the pair with the highest work of separation less the cost of its two cuts, which is the potential's less what the bare slabs gain in DFT. That pair's bare substrate is then looked up in a table, made once beforehand, of the slabs that this library's calculations relaxed for the same cut of that face. The lowest in the same cell and on the same k-mesh is taken, unless one on another mesh, or in a smaller cell that tiles this one, is clearly lower. Any with more paired anions is passed over. The table's slab is run as it stands, in this cell and on this k-mesh, and here it's 0.19 J/m² lower than the search's own. So the work of separation, the substrate's bare levels and the dipole are that slab's. The bare film is the search's own, and may not be its lowest. The field that carries the joined cell's band edges to the interface is still fitted with the search's own slab. Band edges are those of the unstrained bulk crystals in HSE06, plus any spin–orbit shift, lined up by the atoms' potentials in each slab's middle, and followed to the interface along any field there. The spin–orbit shifts of BiF₃ are HSE06's own, on that build. They're how far the whole zone's edges move, against the mean potential, when the coupling is turned on.", "check_against_measurements": {"summary": "The valence offsets were compared with published measurements on 103 pairs, whatever face was measured, and the conduction offsets on 40, many of them derived from measured gaps. They were 0.91 and 0.93 eV off (root mean square). Half of the valence offsets were within 0.38 eV, but 19 missed by over 1 eV, and the worst by 3.9 eV. Sorted afterwards, those with a face that is said to be made neutral by a partly filled plane, or with a warning of a field, did no better than predicting no change, and those with a gap of over 6 eV were about 1.2 eV off. The work and the dipole are unchecked. About a fifth of the library was added after this comparison: most of its magnets, ordered alloys and semimetals, every crystal of over 24 atoms, and those with Pr, Nd or a noble gas.", "properties": {"valence offset": {"bar": "missed, with a mean error in a change of 0.92 eV, against a bar of 0.35 and 1.76 for predicting no change", "least_change_taken_as_resolved": "0.95 eV"}, "conduction offset": {"bar": "missed, with a mean error in a change of 0.70 eV, against a bar of 0.35 and 1.42 for predicting no change", "least_change_taken_as_resolved": "0.95 eV"}}}, "warnings": ["Nothing tests how far the two crystals would react in time, or whether this interface could be grown. Other faces, endings or oxygen contents can give very different values."], "caution": "Some of these results are doubtful; see the notes after them.", "substrate": {"formula": "SiC2N4", "space_group": "Pn-3m", "lattice_lengths_A": [6.639, 6.639, 6.639], "face": "(100)", "cells_in_the_ending": 1, "outer_planes_before_relaxing": "N, C at 0.7 Å, N at 1.4 Å, Si at 2.4 Å (the cut goes through a plane of N₂, and leaves it partly filled, with N)", "on_the_relaxed_bare_face": "each element's outermost atom lies at a depth of 0.0 Å for N, 0.0 Å for C and 1.1 Å for Si", "hse06_gap_eV": 5.56, "r2scan_rvv10_gap_without_spin_orbit_coupling_eV": 4.79, "spin_orbit_coupling_included": false, "bare_ionisation_energy_eV": null, "bare_electron_affinity_eV": null}, "film": {"formula": "BiF3", "space_group": "Pnma", "lattice_lengths_A": [6.781, 7.146, 4.369], "face": "(010)", "cells_in_the_ending": 1, "outer_planes_before_relaxing": "F₂, Bi₂F₂ at 1.3 Å, F₂ at 2.6 Å", "on_the_relaxed_bare_face": "each element's outermost atom lies at a depth of 0.0 Å for F and 1.3 Å for Bi", "note": "The lattice lengths are the unstrained crystal's, and the bare levels the strained film's.", "hse06_gap_eV": 5.42, "r2scan_rvv10_gap_without_spin_orbit_coupling_eV": 5.67, "spin_orbit_coupling_included": true, "bare_ionisation_energy_eV": 9.49, "bare_electron_affinity_eV": 4.07}, "fit": "3 cells of BiF₃(010) on 2 of SiC₂N₄(100), with [100] along [010], in 88.2 Å² and 228 atoms; the film is strained by +1.3% and −2.1% in the plane and +0.6% along its normal", "values": {"valence_offset_eV": -2.1, "conduction_offset_eV": -2.25, "work_of_separation_J_per_m2": null, "shortest_distance_across_A": 1.61, "interface_dipole_eV": null, "alignment": "staggered (type II), with the lower conduction edge in BiF₃ and the higher valence edge in SiC₂N₄"}, "standard_errors": {}, "definitions": {"valence_offset_eV": "The film's valence edge less the substrate's.", "conduction_offset_eV": "The film's conduction edge less the substrate's.", "work_of_separation_J_per_m2": "The energy to part the interface into two relaxed slabs, with the film still strained.", "shortest_distance_across_A": "The shortest distance between an atom of the substrate and one of the film.", "interface_dipole_eV": "How far joining raises the film's levels against the substrate's, from where a common vacuum level puts them."}, "search": ["SiC₂N₄ ends, before relaxing and in one cell of its face, in N, C at 0.7 Å, N at 1.4 Å, Si at 2.4 Å (the cut goes through a plane of N₂, and leaves it partly filled, with N)", "BiF₃ ends, before relaxing and in one cell of its face, in F₂, Bi₂F₂ at 1.3 Å, F₂ at 2.6 Å"], "other_endings": [], "bonding": "shortest distance across 1.61 Å (F–Si, the film's atom first); contacts within 1.17 times their covalent radii and 0.7 Å of both atoms' shortest: F–Si 2.3 per nm² at 1.61–1.64 Å, Bi–N 2.3 per nm² at 2.16–2.21 Å", "structure": {"cell_A": [[6.639, 0.0, 0.0], [0.0, 13.279, 0.0], [0.0, 0.0, 53.76]], "symbols": "N C N Si N N C C N N Si N N C C N N Si N N C C N N Si N N C C N N Si N N C C N N Si N C N N C N Si N N C C N N Si N N C C N N Si N N C C N N Si N N C C N N Si N N C C N N Si N C N F F Bi Bi F F F F F F Bi Bi F F F F F F Bi Bi F F F F F F Bi Bi F F F F F F Bi Bi F F F F F F Bi Bi F F F F F F Bi Bi F F F F F F Bi Bi F F F F F F Bi Bi F F F F F F Bi Bi F F F F F F Bi Bi F F F F F F Bi Bi F F F F F F Bi Bi F F F F F F Bi Bi F F F F F F Bi Bi F F F F F F Bi Bi F F F F F F Bi Bi F F F F F F Bi Bi F F F F", "substrate_atoms": 84, "positions_from_the_learned_potential_A": [[6.25, 0.35, 6.57], [5.96, 1.15, 7.38], [5.72, 2.09, 8.25], [4.47, 2.38, 9.2], [3.15, 1.41, 9.43], [4.36, 3.82, 10.06], [2.1, 1.26, 10.02], [5.11, 4.78, 10.2], [1.06, 1.09, 10.58], [5.75, 5.76, 10.39], [0.05, 0.04, 11.46], [5.67, 0.97, 12.39], [0.97, 5.67, 12.39], [4.98, 1.66, 13.08], [1.66, 4.98, 13.08], [4.29, 2.35, 13.78], [2.35, 4.29, 13.78], [3.32, 3.32, 14.74], [2.35, 2.35, 15.71], [4.29, 4.29, 15.71], [1.66, 1.66, 16.4], [4.98, 4.98, 16.4], [0.97, 0.97, 17.1], [5.67, 5.67, 17.1], [0.0, 0.0, 18.06], [5.67, 0.97, 19.03], [0.97, 5.67, 19.03], [4.98, 1.66, 19.72], [1.66, 4.98, 19.72], [4.29, 2.35, 20.42], [2.35, 4.29, 20.42], [3.36, 3.35, 21.37], [2.37, 2.39, 22.33], [4.33, 4.35, 22.31], [1.29, 1.98, 22.64], [5.12, 4.95, 22.98], [0.18, 1.59, 22.98], [5.87, 5.62, 23.64], [6.53, 0.26, 23.98], [1.66, 4.65, 24.68], [1.84, 3.53, 25.15], [2.06, 2.41, 25.53], [6.25, 6.99, 6.57], [5.96, 7.79, 7.38], [5.72, 8.73, 8.25], [4.47, 9.02, 9.2], [3.15, 8.05, 9.43], [4.36, 10.46, 10.06], [2.1, 7.9, 10.02], [5.11, 11.42, 10.2], [1.06, 7.73, 10.58], [5.75, 12.4, 10.39], [0.05, 6.68, 11.46], [5.67, 7.61, 12.39], [0.97, 12.31, 12.39], [4.98, 8.3, 13.08], [1.66, 11.62, 13.08], [4.29, 8.99, 13.78], [2.35, 10.92, 13.78], [3.32, 9.96, 14.74], [2.35, 8.99, 15.71], [4.29, 10.92, 15.71], [1.66, 8.3, 16.4], [4.98, 11.62, 16.4], [0.97, 7.61, 17.1], [5.67, 12.31, 17.1], [0.0, 6.64, 18.06], [5.67, 7.61, 19.03], [0.97, 12.31, 19.03], [4.98, 8.3, 19.72], [1.66, 11.62, 19.72], [4.29, 8.99, 20.42], [2.35, 10.92, 20.42], [3.28, 9.91, 21.38], [2.27, 8.9, 22.29], [4.25, 10.84, 22.39], [1.86, 8.09, 23.07], [4.69, 11.8, 22.94], [1.44, 7.29, 23.88], [5.11, 12.78, 23.5], [0.65, 5.95, 24.47], [1.21, 12.53, 24.02], [1.95, 11.83, 24.68], [2.74, 11.11, 25.24], [2.62, 2.61, 47.19], [5.94, 3.79, 47.19], [4.09, 3.91, 45.9], [0.77, 2.49, 45.89], [1.61, 0.18, 45.85], [4.93, 1.8, 45.85], [5.98, 3.82, 44.54], [2.66, 2.58, 44.54], [3.81, 0.33, 43.58], [0.49, 1.64, 43.58], [5.74, 0.16, 42.26], [2.42, 1.81, 42.26], [1.47, 3.98, 42.25], [4.79, 2.42, 42.26], [0.47, 1.64, 40.94], [3.8, 0.34, 40.94], [2.67, 2.54, 39.97], [6.0, 3.87, 39.97], [4.02, 4.05, 38.66], [0.7, 2.37, 38.66], [1.69, 0.2, 38.67], [4.99, 1.79, 38.66], [5.99, 3.87, 37.35], [2.67, 2.54, 37.34], [3.8, 0.34, 36.37], [0.49, 1.63, 36.38], [5.78, 0.15, 35.06], [2.45, 1.83, 35.06], [1.48, 3.99, 35.05], [4.8, 2.41, 35.06], [0.47, 1.64, 33.75], [3.8, 0.34, 33.76], [2.67, 2.54, 32.78], [6.0, 3.87, 32.78], [3.98, 3.99, 31.54], [0.72, 2.33, 31.41], [1.68, 0.24, 31.51], [4.97, 1.84, 31.46], [5.96, 3.93, 30.09], [2.64, 2.58, 30.21], [3.9, 0.42, 29.22], [0.42, 1.72, 29.03], [5.69, 0.11, 27.96], [2.54, 1.82, 27.61], [1.51, 4.26, 27.75], [4.9, 2.49, 27.69], [6.22, 0.82, 25.46], [3.85, 0.37, 26.62], [2.62, 7.03, 47.19], [5.94, 8.21, 47.19], [4.09, 8.34, 45.9], [0.77, 6.92, 45.89], [1.61, 4.61, 45.85], [4.93, 6.22, 45.85], [5.98, 8.25, 44.54], [2.66, 7.01, 44.54], [3.81, 4.76, 43.58], [0.49, 6.07, 43.58], [5.74, 4.58, 42.26], [2.42, 6.24, 42.26], [1.47, 8.41, 42.25], [4.79, 6.84, 42.26], [0.47, 6.06, 40.94], [3.8, 4.77, 40.94], [2.67, 6.97, 39.97], [6.0, 8.3, 39.97], [4.02, 8.48, 38.66], [0.7, 6.8, 38.66], [1.69, 4.63, 38.67], [4.99, 6.21, 38.66], [5.99, 8.3, 37.35], [2.67, 6.96, 37.34], [3.8, 4.77, 36.37], [0.49, 6.06, 36.38], [5.78, 4.58, 35.06], [2.45, 6.25, 35.06], [1.48, 8.41, 35.05], [4.8, 6.84, 35.06], [0.47, 6.06, 33.75], [3.8, 4.77, 33.76], [2.67, 6.97, 32.78], [6.0, 8.3, 32.78], [4.03, 8.52, 31.46], [0.67, 6.78, 31.51], [1.66, 4.63, 31.47], [5.05, 6.21, 31.43], [6.05, 8.35, 30.21], [2.73, 6.94, 30.07], [3.75, 4.73, 29.13], [0.53, 6.16, 29.11], [5.7, 4.63, 27.97], [2.56, 6.3, 27.93], [1.45, 8.43, 27.71], [4.83, 6.82, 28.11], [0.18, 6.38, 25.99], [3.97, 4.95, 26.56], [2.62, 11.46, 47.19], [5.94, 12.64, 47.19], [4.09, 12.76, 45.9], [0.77, 11.35, 45.89], [1.61, 9.04, 45.85], [4.93, 10.65, 45.85], [5.98, 12.67, 44.54], [2.66, 11.44, 44.54], [3.81, 9.18, 43.58], [0.49, 10.5, 43.58], [5.74, 9.01, 42.26], [2.42, 10.66, 42.26], [1.47, 12.84, 42.25], [4.79, 11.27, 42.26], [0.47, 10.49, 40.94], [3.8, 9.19, 40.94], [2.67, 11.39, 39.97], [6.0, 12.72, 39.97], [4.02, 12.9, 38.66], [0.7, 11.22, 38.66], [1.69, 9.05, 38.67], [4.99, 10.64, 38.66], [5.99, 12.72, 37.35], [2.67, 11.39, 37.34], [3.8, 9.19, 36.37], [0.49, 10.48, 36.38], [5.78, 9.0, 35.06], [2.45, 10.68, 35.06], [1.48, 12.84, 35.05], [4.8, 11.26, 35.06], [0.47, 10.49, 33.75], [3.8, 9.19, 33.76], [2.67, 11.39, 32.78], [6.0, 12.72, 32.78], [3.99, 12.87, 31.5], [0.73, 11.2, 31.42], [1.71, 9.06, 31.45], [4.95, 10.66, 31.47], [6.05, 12.79, 30.14], [2.61, 11.51, 30.2], [3.84, 9.25, 29.27], [0.36, 10.57, 29.18], [5.74, 9.15, 27.98], [2.41, 10.6, 27.32], [1.43, 13.1, 27.46], [4.76, 11.28, 27.85], [0.29, 10.48, 26.52], [3.83, 9.01, 26.64]], "relaxed_positions_A": [[6.25, 0.35, 6.57], [5.96, 1.15, 7.38], [5.72, 2.09, 8.25], [4.47, 2.38, 9.2], [3.15, 1.41, 9.43], [4.36, 3.82, 10.06], [2.1, 1.26, 10.02], [5.11, 4.78, 10.2], [1.06, 1.09, 10.58], [5.75, 5.76, 10.39], [0.05, 0.04, 11.46], [5.67, 0.97, 12.39], [0.97, 5.67, 12.39], [4.98, 1.66, 13.08], [1.66, 4.98, 13.08], [4.29, 2.35, 13.78], [2.35, 4.29, 13.78], [3.32, 3.32, 14.74], [2.35, 2.35, 15.71], [4.29, 4.29, 15.71], [1.66, 1.66, 16.4], [4.98, 4.98, 16.4], [0.97, 0.97, 17.1], [5.67, 5.67, 17.1], [0.0, 0.0, 18.06], [5.67, 0.97, 19.03], [0.97, 5.67, 19.03], [4.98, 1.66, 19.72], [1.66, 4.98, 19.72], [4.29, 2.35, 20.42], [2.35, 4.29, 20.42], [3.34, 3.33, 21.38], [2.34, 2.36, 22.32], [4.3, 4.31, 22.34], [1.26, 1.97, 22.64], [5.08, 4.93, 23.01], [0.16, 1.58, 23.0], [5.81, 5.61, 23.69], [6.49, 0.2, 23.93], [1.65, 4.6, 24.6], [1.81, 3.5, 25.12], [2.01, 2.4, 25.56], [6.25, 6.99, 6.57], [5.96, 7.79, 7.38], [5.72, 8.73, 8.25], [4.47, 9.02, 9.2], [3.15, 8.05, 9.43], [4.36, 10.46, 10.06], [2.1, 7.9, 10.02], [5.11, 11.42, 10.2], [1.06, 7.73, 10.58], [5.75, 12.4, 10.39], [0.05, 6.68, 11.46], [5.67, 7.61, 12.39], [0.97, 12.31, 12.39], [4.98, 8.3, 13.08], [1.66, 11.62, 13.08], [4.29, 8.99, 13.78], [2.35, 10.92, 13.78], [3.32, 9.96, 14.74], [2.35, 8.99, 15.71], [4.29, 10.92, 15.71], [1.66, 8.3, 16.4], [4.98, 11.62, 16.4], [0.97, 7.61, 17.1], [5.67, 12.31, 17.1], [0.0, 6.64, 18.06], [5.67, 7.61, 19.03], [0.97, 12.31, 19.03], [4.98, 8.3, 19.72], [1.66, 11.62, 19.72], [4.29, 8.99, 20.42], [2.35, 10.92, 20.42], [3.25, 9.89, 21.38], [2.21, 8.85, 22.23], [4.17, 10.77, 22.47], [1.82, 8.05, 23.03], [4.62, 11.78, 22.94], [1.42, 7.25, 23.84], [5.04, 12.8, 23.44], [0.63, 5.91, 24.45], [1.14, 12.43, 23.9], [1.9, 11.81, 24.64], [2.72, 11.18, 25.27], [2.62, 2.63, 47.18], [5.94, 3.81, 47.18], [4.09, 3.93, 45.89], [0.77, 2.52, 45.88], [1.61, 0.21, 45.85], [4.93, 1.82, 45.84], [5.97, 3.84, 44.53], [2.66, 2.61, 44.53], [3.81, 0.35, 43.58], [0.49, 1.67, 43.58], [5.74, 0.18, 42.26], [2.42, 1.83, 42.26], [1.47, 4.01, 42.25], [4.79, 2.44, 42.25], [0.47, 1.66, 40.93], [3.8, 0.36, 40.94], [2.67, 2.56, 39.96], [6.0, 3.89, 39.97], [4.01, 4.07, 38.65], [0.7, 2.39, 38.65], [1.69, 0.22, 38.66], [4.99, 1.81, 38.66], [5.99, 3.89, 37.34], [2.67, 2.56, 37.34], [3.8, 0.36, 36.37], [0.49, 1.65, 36.37], [5.78, 0.17, 35.06], [2.45, 1.85, 35.05], [1.48, 4.01, 35.05], [4.8, 2.43, 35.05], [0.47, 1.66, 33.75], [3.8, 0.36, 33.75], [2.67, 2.56, 32.77], [6.0, 3.89, 32.78], [4.0, 4.0, 31.53], [0.73, 2.35, 31.41], [1.69, 0.28, 31.51], [4.98, 1.86, 31.46], [5.96, 3.94, 30.09], [2.64, 2.61, 30.21], [3.91, 0.46, 29.23], [0.41, 1.74, 29.07], [5.69, 0.13, 27.98], [2.53, 1.84, 27.63], [1.49, 4.26, 27.75], [4.91, 2.51, 27.71], [6.23, 0.7, 25.44], [3.86, 0.39, 26.66], [2.62, 7.06, 47.18], [5.94, 8.23, 47.18], [4.09, 8.36, 45.89], [0.77, 6.94, 45.88], [1.61, 4.63, 45.85], [4.93, 6.24, 45.84], [5.97, 8.27, 44.53], [2.66, 7.03, 44.53], [3.81, 4.78, 43.58], [0.49, 6.09, 43.58], [5.74, 4.61, 42.26], [2.42, 6.26, 42.26], [1.47, 8.43, 42.25], [4.79, 6.86, 42.25], [0.47, 6.08, 40.93], [3.8, 4.79, 40.94], [2.67, 6.99, 39.96], [6.0, 8.32, 39.97], [4.01, 8.5, 38.65], [0.7, 6.82, 38.65], [1.69, 4.65, 38.66], [4.99, 6.24, 38.66], [5.99, 8.32, 37.34], [2.67, 6.98, 37.34], [3.8, 4.79, 36.37], [0.49, 6.08, 36.37], [5.78, 4.6, 35.06], [2.45, 6.28, 35.05], [1.48, 8.44, 35.05], [4.8, 6.86, 35.05], [0.47, 6.08, 33.75], [3.8, 4.79, 33.75], [2.67, 6.99, 32.77], [6.0, 8.32, 32.78], [4.03, 8.52, 31.44], [0.68, 6.81, 31.5], [1.65, 4.65, 31.48], [5.05, 6.23, 31.45], [6.04, 8.34, 30.21], [2.72, 6.96, 30.07], [3.75, 4.76, 29.16], [0.51, 6.16, 29.12], [5.7, 4.65, 27.98], [2.55, 6.3, 27.94], [1.41, 8.46, 27.7], [4.81, 6.83, 28.12], [0.22, 6.32, 25.98], [3.93, 4.94, 26.61], [2.62, 11.48, 47.18], [5.94, 12.66, 47.18], [4.09, 12.78, 45.89], [0.77, 11.37, 45.88], [1.61, 9.06, 45.85], [4.93, 10.67, 45.84], [5.97, 12.69, 44.53], [2.66, 11.46, 44.53], [3.81, 9.21, 43.58], [0.49, 10.52, 43.58], [5.74, 9.03, 42.26], [2.42, 10.69, 42.26], [1.47, 12.86, 42.25], [4.79, 11.29, 42.25], [0.47, 10.51, 40.93], [3.8, 9.21, 40.94], [2.67, 11.41, 39.96], [6.0, 12.74, 39.97], [4.01, 12.92, 38.65], [0.7, 11.24, 38.65], [1.69, 9.07, 38.66], [4.99, 10.66, 38.66], [5.99, 12.74, 37.34], [2.67, 11.41, 37.34], [3.8, 9.21, 36.37], [0.49, 10.5, 36.37], [5.78, 9.02, 35.06], [2.45, 10.7, 35.05], [1.48, 12.86, 35.05], [4.8, 11.28, 35.05], [0.47, 10.51, 33.75], [3.8, 9.21, 33.75], [2.67, 11.41, 32.77], [6.0, 12.74, 32.78], [4.01, 12.88, 31.49], [0.75, 11.22, 31.41], [1.71, 9.08, 31.43], [4.95, 10.67, 31.45], [6.05, 12.79, 30.15], [2.6, 11.55, 30.18], [3.84, 9.27, 29.29], [0.35, 10.57, 29.22], [5.72, 9.17, 28.0], [2.39, 10.64, 27.34], [1.45, 13.13, 27.5], [4.74, 11.32, 27.91], [0.25, 10.56, 26.58], [3.82, 9.06, 26.67]], "largest_force_eV_per_A": 0.183}, "notes_on_the_results": {"warnings": ["Alone, the slab of SiC₂N₄ has states deep in its gap, as a face that isn't fully reconstructed does. Its bare levels, the dipole and the work may therefore be far from a real surface's, and so may the line-up where the crystals hardly bond.", "The joined cell has rearranged, moving an atom of N in SiC₂N₄ by 2.4 Å and an atom of F in BiF₃ by 1.7 Å, and another search could end elsewhere.", "The crystals have begun to react or mix, and the values include that. These atoms have lost at least half of their shortest bonds to their own crystal, and are bonded to the other: 1 F of BiF₃ (from Bi to Si).", "Alone, the slab of SiC₂N₄ has rearranged, moving an atom of N by 3.4 Å. Its bare levels are that slab's, and the work is measured against it.", "The method joins the film to the table's slab again only where under 0.5 J/m² of work is left, so this joined cell is the search's own, and may not be the lowest. A lower one would have a higher work, and could have another line-up and dipole.", "The comparison with measurements had each search's own bare slabs and joined cell, so it doesn't test a work that is found this way.", "The comparison with measurements had no search of the whole zone, and took every spin–orbit shift from r²SCAN, so it doesn't test how the edges of BiF₃ are found here."], "why_null": "Values of bare_ionisation_energy_eV, bare_electron_affinity_eV, work_of_separation_J_per_m2 and interface_dipole_eV that aren't known to be sound are left out."}, "run_times": ["structure search with the learned potential PET-MAD and D3 (228 atoms): 1,034 s on 16 vCPUs (AMD EPYC).", "r²SCAN+rVV10 potentials and edges of a bulk crystal in our DFT code, 2 runs (14 to 16 atoms): 5 to 6 s each on 16 vCPUs (AMD EPYC).", "HSE06 band edges of a bulk crystal in our DFT code, 2 runs (14 to 16 atoms): 7 to 12 s each on 16 vCPUs (AMD EPYC, Intel Xeon).", "r²SCAN+rVV10 relaxation of a slab in our DFT code, 3 runs (84 to 228 atoms): 192 to 1,524 s each on 16 vCPUs (AMD EPYC, Intel Xeon).", "r²SCAN+rVV10 single point of a slab in our DFT code, 3 runs (84 to 228 atoms): 38 to 251 s each on 16 vCPUs (AMD EPYC).", "r²SCAN+rVV10 single point of the table's slab in our DFT code (84 atoms): 24 s on 16 vCPUs (AMD EPYC).", "HSE06 band edges of SiC₂N₄, at listed points and over the zone, in our DFT code (14 atoms): 13 s on 16 vCPUs (AMD EPYC).", "HSE06 band edges of BiF₃, at listed points and over the zone, in our DFT code (16 atoms): 13 s on 16 vCPUs (AMD EPYC).", "HSE06 band edges of BiF₃ over the zone, without and with spin–orbit coupling, each started from r²SCAN, in our DFT code (16 atoms): 72 s on 16 vCPUs (Intel Xeon)."]}